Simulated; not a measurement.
{"material": "P4₂/nmc Zn₃P₂(001) on F-43m InP(100)", "family": "junctions of semiconductors and insulators", "design": {"substrate": "InP", "film": "Zn3P2", "fit": 1}, "method": "One abrupt interface between two stoichiometric slabs in vacuum, at 0 K, with the film strained to the substrate. Indices are on the axes of each space group's standard setting. Each crystal was relaxed beforehand in r²SCAN+rVV10 in VASP. The learned potential PET-MAD ranked its faces and endings, and with D3 chose the arrangement, and but for magnetic metals and some other magnets set the film's thinning and inner displacements and each slab's far face, which DFT holds as they are. r²SCAN+rVV10 in our DFT code (PAW, 480 eV, dipole correction) relaxed up to 6 Å on each side of the interface, and the same atoms of each slab alone, for up to three pairs of endings. The values are those of the pair with the highest work of separation less the cost of its two cuts, which is the potential's less what the bare slabs gain in DFT. That pair's bare substrate is then looked up in a table, made once beforehand, of the slabs that this library's calculations relaxed for the same cut of that face. The lowest in the same cell and on the same k-mesh is taken, unless one on another mesh, or in a smaller cell that tiles this one, is clearly lower. Any with more paired anions is passed over. The table's slab is run as it stands, in this cell and on this k-mesh, and here it's 0.33 J/m² lower than the search's own. So the work of separation, the substrate's bare levels and the dipole are that slab's. The bare film is the search's own, and may not be its lowest. The field that carries the joined cell's band edges to the interface is still fitted with the search's own slab. Band edges are those of the unstrained bulk crystals in HSE06, plus any spin–orbit shift, lined up by the atoms' potentials in each slab's middle, and followed to the interface along any field there. The spin–orbit shifts of InP and Zn₃P₂ are from r²SCAN in VASP.", "check_against_measurements": {"summary": "The valence offsets were compared with published measurements on 103 pairs, whatever face was measured, and the conduction offsets on 40, many of them derived from measured gaps. They were 0.91 and 0.93 eV off (root mean square). Half of the valence offsets were within 0.38 eV, but 19 missed by over 1 eV, and the worst by 3.9 eV. Sorted afterwards, those with a face that is said to be made neutral by a partly filled plane, or with a warning of a field, did no better than predicting no change, and those with a gap of over 6 eV were about 1.2 eV off. The work and the dipole are unchecked. About a fifth of the library was added after this comparison: most of its magnets, ordered alloys and semimetals, every crystal of over 24 atoms, and those with Pr, Nd or a noble gas.", "properties": {"valence offset": {"bar": "missed, with a mean error in a change of 0.92 eV, against a bar of 0.35 and 1.76 for predicting no change", "least_change_taken_as_resolved": "0.95 eV"}, "conduction offset": {"bar": "missed, with a mean error in a change of 0.70 eV, against a bar of 0.35 and 1.42 for predicting no change", "least_change_taken_as_resolved": "0.95 eV"}}}, "known_limit": "Our DFT code often warns that a k-mesh, which is shifted off Γ, lacks the crystal's symmetry. For 107 bulk crystals with that warning, the HSE06 gaps were within 0.1 eV of VASP's. Its effect on the slabs is untested.", "warnings": ["Only those faces of Zn₃P₂ that have small cells were tried, so it may have one of lower energy.", "Nothing tests how far the two crystals would react in time, or whether this interface could be grown. Other faces, endings or oxygen contents can give very different values."], "caution": "Some of these results are doubtful; see the notes after them.", "substrate": {"formula": "InP", "space_group": "F-43m", "lattice_lengths_A": [5.886, 5.886, 5.886], "face": "(100)", "cells_in_the_ending": 2, "outer_planes_before_relaxing": "P, In₂ at 1.5 Å, P₂ at 2.9 Å", "on_the_relaxed_bare_face": "each element's outermost atom lies at a depth of 0.0 Å for P and 1.0 Å for In", "hse06_gap_eV": 1.38, "r2scan_rvv10_gap_without_spin_orbit_coupling_eV": 1.06, "spin_orbit_coupling_included": true, "bare_ionisation_energy_eV": 5.82, "bare_electron_affinity_eV": 4.43}, "film": {"formula": "Zn3P2", "space_group": "P4_2/nmc", "lattice_lengths_A": [7.996, 7.996, 11.306], "face": "(001)", "cells_in_the_ending": 1, "outer_planes_before_relaxing": "P₂, Zn₂ at 1.2 Å, Zn₄ at 1.6 Å, P₄ at 2.9 Å (the cut goes through a plane of P₄, and leaves it partly filled, with P₂)", "on_the_relaxed_bare_face": "each element's outermost atom lies at a depth of 0.0 Å for P and 0.5 Å for Zn", "note": "The lattice lengths are the unstrained crystal's, and the bare levels the strained film's.", "hse06_gap_eV": 1.17, "r2scan_rvv10_gap_without_spin_orbit_coupling_eV": 0.67, "spin_orbit_coupling_included": true, "bare_ionisation_energy_eV": 4.83, "bare_electron_affinity_eV": 3.66}, "fit": "1 cell of Zn₃P₂(001) on 4 of InP(100), with [010] along [01-1], in 69.3 Å² and 144 atoms; the film is strained by +4.1% and +4.1% in the plane and −4.0% along its normal", "values": {"valence_offset_eV": 0.47, "conduction_offset_eV": 0.26, "work_of_separation_J_per_m2": null, "shortest_distance_across_A": 2.17, "interface_dipole_eV": -0.52, "alignment": "staggered (type II), with the lower conduction edge in InP and the higher valence edge in Zn₃P₂"}, "standard_errors": {}, "definitions": {"valence_offset_eV": "The film's valence edge less the substrate's.", "conduction_offset_eV": "The film's conduction edge less the substrate's.", "work_of_separation_J_per_m2": "The energy to part the interface into two relaxed slabs, with the film still strained.", "shortest_distance_across_A": "The shortest distance between an atom of the substrate and one of the film.", "interface_dipole_eV": "How far joining raises the film's levels against the substrate's, from where a common vacuum level puts them."}, "search": ["InP(100) is made neutral by a partly filled outer plane, and ends, before relaxing and in 2 cells of its face, in P, In₂ at 1.5 Å, P₂ at 2.9 Å", "Zn₃P₂ ends, before relaxing and in one cell of its face, in P₂, Zn₂ at 1.2 Å, Zn₄ at 1.6 Å, P₄ at 2.9 Å (the cut goes through a plane of P₄, and leaves it partly filled, with P₂)"], "other_endings": null, "bonding": "shortest distance across 2.17 Å (P–P, the film's atom first); contacts within 1.17 times their covalent radii and 0.7 Å of both atoms' shortest: P–P 1.4 per nm² at 2.17 Å, Zn–P 4.3 per nm² at 2.28–2.37 Å, P–In 2.9 per nm² at 2.69–2.70 Å, Zn–In 2.9 per nm² at 3.00–3.08 Å", "structure": {"cell_A": [[0.0, 8.324, 0.0], [-8.324, 0.0, 0.0], [0.0, 0.0, 60.48]], "symbols": "P In In P P In In P P In In P P In In P P In In P P In In P P In In P P In In P P In In P P In In P P In In P P In In P P In In P P In In P P In In P P In In P P P Zn Zn Zn Zn Zn Zn P P P P Zn Zn Zn Zn Zn Zn P P P P Zn Zn Zn Zn Zn Zn P P P P Zn Zn Zn Zn Zn Zn P P P P Zn Zn Zn Zn Zn Zn P P P P Zn Zn Zn Zn Zn Zn P P P P Zn Zn Zn Zn Zn Zn P P P P Zn Zn Zn Zn Zn Zn P P", "substrate_atoms": 64, "positions_from_the_learned_potential_A": [[-8.32, 6.19, 7.35], [-5.77, 2.09, 9.17], [-2.56, 2.09, 9.18], [-2.09, 4.17, 10.58], [-6.24, 4.17, 10.58], [-0.0, 0.02, 12.08], [-0.0, 4.14, 12.08], [-0.0, 6.24, 13.54], [0.0, 2.08, 13.54], [-6.24, 2.08, 15.02], [-2.08, 2.08, 15.02], [-2.08, 4.16, 16.49], [-6.24, 4.16, 16.49], [-0.0, 0.0, 17.96], [0.0, 4.16, 17.96], [-0.0, 6.24, 19.43], [0.0, 2.08, 19.43], [-6.24, 2.08, 20.9], [-2.08, 2.08, 20.9], [-2.08, 4.16, 22.37], [-6.24, 4.16, 22.37], [-0.0, 0.0, 23.84], [0.0, 4.16, 23.84], [0.0, 6.24, 25.32], [0.0, 2.08, 25.32], [-6.24, 2.08, 26.79], [-6.2, 6.24, 26.74], [-2.22, 4.16, 28.31], [-6.12, 4.21, 28.2], [-8.3, 8.18, 29.45], [-8.31, 4.29, 29.45], [-7.69, 2.08, 30.57], [-4.16, 2.03, 7.35], [-1.61, 6.25, 9.17], [-6.72, 6.25, 9.18], [-6.25, 0.01, 10.58], [-2.08, 0.0, 10.58], [-4.17, 4.19, 12.08], [-4.16, 8.3, 12.08], [-4.16, 2.08, 13.54], [-4.16, 6.24, 13.54], [-2.08, 6.24, 15.02], [-6.24, 6.24, 15.02], [-6.24, 0.0, 16.49], [-2.08, 0.0, 16.49], [-4.16, 4.16, 17.96], [-4.16, 0.0, 17.96], [-4.16, 2.08, 19.43], [-4.16, 6.24, 19.43], [-2.08, 6.24, 20.9], [-6.24, 6.24, 20.9], [-6.24, 0.0, 22.37], [-2.08, 0.0, 22.37], [-4.16, 4.16, 23.84], [-4.16, 0.0, 23.84], [-4.16, 2.08, 25.32], [-4.16, 6.24, 25.32], [-2.12, 6.25, 26.82], [-2.1, 2.08, 26.81], [-6.1, 8.28, 28.2], [-2.21, 0.01, 28.32], [-4.24, 4.02, 30.01], [-4.24, 0.18, 30.02], [-4.62, 6.26, 31.27], [-4.99, 6.28, 53.13], [-4.99, 2.12, 52.97], [-4.99, 4.23, 52.1], [-5.04, 0.01, 52.09], [-3.34, 6.29, 51.41], [-6.65, 6.27, 51.41], [-6.61, 2.12, 51.18], [-3.38, 2.11, 51.19], [-7.07, 8.3, 50.22], [-2.9, 8.31, 50.22], [-2.92, 4.25, 50.23], [-7.08, 4.25, 50.22], [-0.84, 3.89, 49.12], [-0.83, 0.33, 49.1], [-4.98, 0.27, 48.97], [-4.99, 3.95, 48.98], [-7.06, 6.26, 48.58], [-2.92, 6.26, 48.58], [-0.83, 6.28, 47.58], [-0.83, 2.12, 47.56], [-4.99, 6.28, 47.49], [-4.99, 2.12, 47.46], [-7.1, 2.11, 46.43], [-2.88, 2.11, 46.43], [-0.83, 8.07, 46.05], [-0.83, 4.48, 46.05], [-4.99, 4.48, 45.94], [-4.99, 8.07, 45.94], [-7.11, 0.07, 44.81], [-2.87, 0.07, 44.81], [-2.87, 4.16, 44.81], [-7.11, 4.16, 44.81], [-6.79, 6.28, 43.68], [-3.19, 6.28, 43.68], [-3.2, 2.12, 43.56], [-6.78, 2.12, 43.56], [-0.83, 4.17, 43.18], [-0.83, 0.06, 43.18], [-0.83, 6.28, 42.15], [-4.99, 6.28, 42.13], [-0.83, 2.12, 42.06], [-4.99, 2.12, 42.03], [-4.99, 4.22, 41.01], [-4.99, 0.01, 41.0], [-2.62, 6.28, 40.62], [-7.36, 6.28, 40.62], [-7.35, 2.12, 40.51], [-2.62, 2.12, 40.51], [-7.03, 8.32, 39.38], [-2.95, 8.32, 39.38], [-2.95, 4.24, 39.38], [-7.03, 4.23, 39.38], [-0.83, 3.91, 38.25], [-0.83, 0.32, 38.25], [-4.99, 0.32, 38.13], [-4.99, 3.91, 38.14], [-7.05, 6.28, 37.75], [-2.94, 6.28, 37.75], [-0.83, 6.28, 36.73], [-0.77, 2.12, 36.67], [-4.99, 6.27, 36.7], [-4.92, 2.13, 36.62], [-7.0, 1.97, 35.56], [-2.86, 2.05, 35.48], [-0.88, 8.14, 35.28], [-0.83, 4.36, 35.3], [-5.01, 4.45, 35.19], [-5.03, 7.78, 34.94], [-7.09, 0.04, 33.97], [-3.02, 0.14, 33.89], [-3.01, 4.04, 33.93], [-7.06, 4.21, 33.99], [-6.64, 6.15, 32.48], [-3.1, 6.23, 32.96], [-3.46, 2.17, 32.0], [-7.01, 2.14, 32.83], [-0.91, 4.25, 32.68], [-0.9, 8.15, 32.65], [-0.37, 6.22, 31.28], [-1.09, 2.04, 31.87]], "relaxed_positions_A": [[-8.32, 6.19, 7.35], [-5.77, 2.09, 9.17], [-2.56, 2.09, 9.18], [-2.09, 4.17, 10.58], [-6.24, 4.17, 10.58], [-0.0, 0.02, 12.08], [-0.0, 4.14, 12.08], [0.0, 6.24, 13.54], [0.0, 2.08, 13.54], [-6.24, 2.08, 15.02], [-2.08, 2.08, 15.02], [-2.08, 4.16, 16.49], [-6.24, 4.16, 16.49], [0.0, 0.0, 17.96], [0.0, 4.16, 17.96], [0.0, 6.24, 19.43], [0.0, 2.08, 19.43], [-6.24, 2.08, 20.9], [-2.08, 2.08, 20.9], [-2.08, 4.16, 22.37], [-6.24, 4.16, 22.37], [0.0, 0.0, 23.84], [0.0, 4.16, 23.84], [0.0, 6.24, 25.32], [0.0, 2.08, 25.32], [-6.25, 2.09, 26.79], [-6.2, 6.24, 26.73], [-2.21, 4.15, 28.33], [-6.12, 4.21, 28.2], [-8.28, 8.18, 29.49], [-8.3, 4.29, 29.48], [-7.67, 2.08, 30.62], [-4.16, 2.03, 7.35], [-1.61, 6.25, 9.17], [-6.72, 6.25, 9.18], [-6.25, 0.01, 10.58], [-2.08, 0.0, 10.58], [-4.17, 4.19, 12.08], [-4.16, 8.3, 12.08], [-4.16, 2.08, 13.54], [-4.16, 6.24, 13.54], [-2.08, 6.24, 15.02], [-6.24, 6.24, 15.02], [-6.24, 0.0, 16.49], [-2.08, 0.0, 16.49], [-4.16, 4.16, 17.96], [-4.16, 0.0, 17.96], [-4.16, 2.08, 19.43], [-4.16, 6.24, 19.43], [-2.08, 6.24, 20.9], [-6.24, 6.24, 20.9], [-6.24, 0.0, 22.37], [-2.08, 0.0, 22.37], [-4.16, 4.16, 23.84], [-4.16, 0.0, 23.84], [-4.16, 2.08, 25.32], [-4.16, 6.24, 25.32], [-2.12, 6.24, 26.83], [-2.09, 2.08, 26.82], [-6.12, 8.28, 28.19], [-2.2, 0.01, 28.33], [-4.25, 4.01, 30.0], [-4.24, 0.14, 29.99], [-4.63, 6.25, 31.29], [-5.02, 6.27, 53.21], [-5.02, 2.11, 53.05], [-5.02, 4.22, 52.18], [-5.06, 0.0, 52.17], [-3.36, 6.28, 51.49], [-6.68, 6.26, 51.49], [-6.63, 2.11, 51.26], [-3.41, 2.1, 51.27], [-7.09, 8.29, 50.3], [-2.93, 8.3, 50.3], [-2.94, 4.24, 50.32], [-7.1, 4.24, 50.3], [-0.86, 3.88, 49.2], [-0.86, 0.32, 49.18], [-5.01, 0.26, 49.05], [-5.02, 3.94, 49.06], [-7.08, 6.25, 48.66], [-2.95, 6.25, 48.66], [-0.85, 6.27, 47.66], [-0.85, 2.11, 47.64], [-5.02, 6.27, 47.57], [-5.01, 2.11, 47.54], [-7.12, 2.1, 46.51], [-2.91, 2.1, 46.51], [-0.85, 8.06, 46.13], [-0.85, 4.47, 46.13], [-5.01, 4.47, 46.02], [-5.02, 8.06, 46.02], [-7.13, 0.06, 44.89], [-2.9, 0.06, 44.89], [-2.9, 4.15, 44.89], [-7.13, 4.15, 44.89], [-6.81, 6.27, 43.76], [-3.22, 6.27, 43.76], [-3.22, 2.11, 43.65], [-6.81, 2.11, 43.65], [-0.85, 4.16, 43.26], [-0.85, 0.05, 43.26], [-0.85, 6.27, 42.24], [-5.01, 6.27, 42.21], [-0.85, 2.11, 42.14], [-5.01, 2.11, 42.11], [-5.01, 4.21, 41.09], [-5.01, -0.0, 41.09], [-2.65, 6.27, 40.7], [-7.38, 6.27, 40.71], [-7.38, 2.11, 40.59], [-2.65, 2.11, 40.59], [-7.06, 8.31, 39.46], [-2.97, 8.31, 39.46], [-2.97, 4.22, 39.46], [-7.06, 4.22, 39.46], [-0.85, 3.9, 38.33], [-0.85, 0.31, 38.33], [-5.01, 0.31, 38.22], [-5.02, 3.9, 38.22], [-7.07, 6.27, 37.84], [-2.96, 6.27, 37.83], [-0.85, 6.27, 36.81], [-0.77, 2.11, 36.73], [-5.02, 6.26, 36.77], [-4.93, 2.12, 36.7], [-6.99, 1.97, 35.63], [-2.86, 2.05, 35.58], [-0.83, 8.14, 35.34], [-0.78, 4.36, 35.37], [-5.02, 4.45, 35.25], [-5.03, 7.79, 35.02], [-7.09, 0.02, 34.01], [-3.05, 0.16, 33.94], [-3.04, 4.03, 33.98], [-7.05, 4.21, 34.02], [-6.66, 6.17, 32.51], [-3.1, 6.23, 32.98], [-3.49, 2.13, 32.21], [-6.98, 2.12, 32.87], [-0.91, 4.25, 32.75], [-0.91, 8.19, 32.71], [-0.38, 6.23, 31.3], [-1.11, 2.06, 31.88]], "largest_force_eV_per_A": 0.02}, "notes_on_the_results": {"warnings": ["The slab of InP carries a field, by which its levels are put 0.21 eV higher at the interface than in its middle. The values are less sure for that.", "Alone, the slab of InP has states deep in its gap, as a face that isn't fully reconstructed does. Its bare levels, the dipole and the work may therefore be far from a real surface's, and so may the line-up where the crystals hardly bond.", "Zn₃P₂'s bare levels, and so the dipole, are those of its partly filled plane, and may be far from a real surface's. So may the line-up, where the crystals hardly bond.", "Alone, the slab of InP has rearranged, moving an atom of P by 4.3 Å. Its bare levels are that slab's, and the work is measured against it.", "The method joins the film to the table's slab again only where under 0.5 J/m² of work is left, so this joined cell is the search's own, and may not be the lowest. A lower one would have a higher work, and could have another line-up and dipole.", "The comparison with measurements had each search's own bare slabs and joined cell, so it doesn't test a work that is found this way."], "why_null": "Values of work_of_separation_J_per_m2 and other_endings that aren't known to be sound are left out."}, "run_times": ["structure search with the learned potential PET-MAD and D3 (144 atoms): 303 s on 16 vCPUs (Intel Xeon).", "r²SCAN+rVV10 potentials and edges of a bulk crystal in our DFT code, 2 runs (2 to 40 atoms): 13 to 21 s each on 16 vCPUs (AMD EPYC, Intel Xeon).", "HSE06 band edges of a bulk crystal in our DFT code (2 atoms): 19 s on 16 vCPUs (Intel Xeon).", "HSE06 band edges of a bulk crystal in our DFT code (40 atoms): 12 s on 60 vCPUs (AMD EPYC).", "r²SCAN+rVV10 relaxation of a slab in our DFT code, 7 runs (64 to 144 atoms): 42 to 267 s each on 16 vCPUs (AMD EPYC, Intel Xeon).", "r²SCAN+rVV10 single point of a slab in our DFT code, 3 runs (144 atoms): 158 to 188 s each on 60 vCPUs (Intel Xeon).", "r²SCAN+rVV10 single point of a slab in our DFT code, 4 runs (64 to 80 atoms): 61 to 128 s each on 16 vCPUs (AMD EPYC, Intel Xeon).", "r²SCAN+rVV10 single point of the table's slab in our DFT code (64 atoms): 64 s on 16 vCPUs (AMD EPYC).", "HSE06 band edges of InP, at listed points and over the zone, in our DFT code (2 atoms): 7 s on 16 vCPUs (AMD EPYC).", "HSE06 band edges of Zn₃P₂, at listed points and over the zone, in our DFT code (40 atoms): 39 s on 16 vCPUs (AMD EPYC)."]}